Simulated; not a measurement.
{"title": "A radical breaks one of a surface atom's bonds (the etchant: H; the surface: Si(100)-(2×1), with one H on each dimer atom; the site: 1; the bond: to *O (a back bond); the atom's end groups: H; the atom's bonds to the solid: 3; the atom that the radical attacks: its neighbour; the O atoms in its back bonds: 1)", "sort": "a radical breaks one of a surface atom's bonds", "series": [{"series": "A radical breaks one of a surface atom's bonds (the etchant: H; the surface: Si(100)-(2×1), with one H on each dimer atom; the site: 1; the bond: to *O (a back bond); the atom's end groups: H; the atom's bonds to the solid: 3; the O atoms in its back bonds: 1)", "what_changes": "the atom that the radical attacks", "here": "its neighbour"}, {"series": "A radical breaks one of a surface atom's bonds (the etchant: H; the surface: Si(100)-(2×1), with one H on each dimer atom; the site: 1; the bond: to *O (a back bond); the atom's end groups: H; the atom's bonds to the solid: 3; the atom that the radical attacks: its neighbour)", "what_changes": "the O atoms in its back bonds", "here": "1"}], "method": "The structures were to be converged with r²SCAN+rVV10 on a slab, in VASP 6.6.1, after any search for them with a learned potential.", "no_result": "The search with the potential found no path. Nor did the potential find a product that holds together.", "run_times": ["relaxations with the learned potential PET-MAD and D3(BJ) (81 atoms): 64 s on 8 vCPUs (AMD EPYC).", "r²SCAN+rVV10 relaxation in VASP, with the learned potential PET-MAD choosing the steps (81 atoms): 568 s on 16 vCPUs (AMD EPYC).", "r²SCAN+rVV10 single point in VASP, after a rough start in RPBE, 3 runs (81 atoms): 216 to 299 s each on 32 vCPUs (AMD EPYC, Intel Xeon).", "search for the step's paths with the learned potential PET-MAD and D3(BJ) (82 atoms): 2,085 s on 16 vCPUs (AMD EPYC).", "starts for a second search with the learned potential PET-MAD and D3(BJ) (82 atoms): 175 s on 8 vCPUs (Intel Xeon).", "searches for saddles and their ends with a learned potential, and not DFT (82 atoms): 195 s on one shared H100.", "search for the lowest product with the learned potential PET-MAD and D3(BJ) (82 atoms): 226 s on 16 vCPUs (AMD EPYC).", "r²SCAN+rVV10 relaxation in VASP, with the learned potential PET-MAD choosing the steps, 2 runs (81 atoms): 248 to 297 s each on 32 vCPUs (AMD EPYC).", "r²SCAN+rVV10 relaxation of a molecule in VASP, with the learned potential PET-MAD choosing the steps (1 atoms): 103 s on 8 vCPUs (AMD EPYC).", "r²SCAN+rVV10 single point of a molecule in VASP, after a rough start in RPBE (1 atoms): 146 s on 8 vCPUs (AMD EPYC).", "search for open lines to the bond with the learned potential PET-MAD and D3(BJ) (82 atoms): 199 s on 16 vCPUs (AMD EPYC).", "r²SCAN+rVV10 search for a direct attack in VASP, with the learned potential PET-MAD choosing the steps, 5 runs (82 atoms): 5,562 to 19,608 s each on 32 vCPUs (AMD EPYC, Intel Xeon)."]}